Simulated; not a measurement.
{"material": "I-42d MgGeP₂(110) on P-6m2 GaSe(0001)", "family": "junctions of semiconductors and insulators", "design": {"substrate": "GaSe", "film": "MgGeP2", "fit": 1}, "method": "One abrupt interface between two stoichiometric slabs in vacuum, at 0 K, with the film strained to the substrate. Indices are on the axes of each space group's standard setting. Each crystal was relaxed beforehand in r²SCAN+rVV10 in VASP. The learned potential PET-MAD ranked its faces and endings, and with D3 chose the arrangement, and but for magnetic metals and some other magnets set the film's thinning and inner displacements and each slab's far face, which DFT holds as they are. r²SCAN+rVV10 in our DFT code (PAW, 480 eV, dipole correction) relaxed up to 6 Å on each side of the interface, and the same atoms of each slab alone, for up to three pairs of endings. The values are those of the pair with the highest work of separation less the cost of its two cuts, which is the potential's less what the bare slabs gain in DFT. Band edges are those of the unstrained bulk crystals in HSE06, plus any spin–orbit shift from r²SCAN in VASP, lined up by the atoms' potentials in each slab's middle, and followed to the interface along any field there.", "check_against_measurements": {"summary": "The valence offsets were compared with published measurements on 103 pairs, whatever face was measured, and the conduction offsets on 40, many of them derived from measured gaps. They were 0.91 and 0.93 eV off (root mean square). Half of the valence offsets were within 0.38 eV, but 19 missed by over 1 eV, and the worst by 3.9 eV. Sorted afterwards, those with a face that is said to be made neutral by a partly filled plane, or with a warning of a field, did no better than predicting no change, and those with a gap of over 6 eV were about 1.2 eV off. The work and the dipole are unchecked. About a fifth of the library was added after this comparison: most of its magnets, ordered alloys and semimetals, every crystal of over 24 atoms, and those with Pr, Nd or a noble gas.", "properties": {"valence offset": {"bar": "missed, with a mean error in a change of 0.92 eV, against a bar of 0.35 and 1.76 for predicting no change", "least_change_taken_as_resolved": "0.95 eV"}, "conduction offset": {"bar": "missed, with a mean error in a change of 0.70 eV, against a bar of 0.35 and 1.42 for predicting no change", "least_change_taken_as_resolved": "0.95 eV"}}}, "known_limit": "Our DFT code often warns that a k-mesh, which is shifted off Γ, lacks the crystal's symmetry. For 107 bulk crystals with that warning, the HSE06 gaps were within 0.1 eV of VASP's. Its effect on the slabs is untested.", "warnings": ["Nothing tests how far the two crystals would react in time, or whether this interface could be grown. Other faces, endings or oxygen contents can give very different values."], "substrate": {"formula": "GaSe", "space_group": "P-6m2", "lattice_lengths_A": [3.76, 3.76, 16.028], "face": "(0001)", "cells_in_the_ending": 1, "outer_planes_before_relaxing": "Se, Ga at 1.2 Å", "on_the_relaxed_bare_face": "each element's outermost atom lies at a depth of 0.0 Å for Se and 1.2 Å for Ga", "hse06_gap_eV": 1.78, "r2scan_rvv10_gap_without_spin_orbit_coupling_eV": 1.39, "spin_orbit_coupling_included": true, "bare_ionisation_energy_eV": 5.43, "bare_electron_affinity_eV": 3.65}, "film": {"formula": "MgGeP2", "space_group": "I-42d", "lattice_lengths_A": [5.746, 5.746, 10.588], "face": "(110)", "cells_in_the_ending": 1, "outer_planes_before_relaxing": "MgGeP₂, MgGeP₂ at 2.2 Å", "on_the_relaxed_bare_face": "each element's outermost atom lies at a depth of 0.0 Å for P, 0.7 Å for Mg and 0.8 Å for Ge", "note": "The lattice lengths are the unstrained crystal's, and the bare levels the strained film's.", "hse06_gap_eV": 2.09, "r2scan_rvv10_gap_without_spin_orbit_coupling_eV": 1.67, "spin_orbit_coupling_included": true, "bare_ionisation_energy_eV": 5.8, "bare_electron_affinity_eV": 3.71}, "fit": "2 cells of MgGeP₂(110) on 7 of GaSe(0001), with [1-1-1] along [1-100], in 85.7 Å² and 184 atoms; the film is strained by +2.1% and −2.5% in the plane and +0.4% along its normal", "values": {"valence_offset_eV": -0.2, "conduction_offset_eV": 0.11, "work_of_separation_J_per_m2": 0.21, "shortest_distance_across_A": 3.41, "interface_dipole_eV": 0.16, "alignment": "between types I and II, as the two conduction edges are nearly level"}, "standard_errors": {"valence_offset_eV": 0.01, "conduction_offset_eV": 0.01, "shortest_distance_across_A": 0.01}, "definitions": {"valence_offset_eV": "The film's valence edge less the substrate's.", "conduction_offset_eV": "The film's conduction edge less the substrate's.", "work_of_separation_J_per_m2": "The energy to part the interface into two relaxed slabs, with the film still strained.", "shortest_distance_across_A": "The shortest distance between an atom of the substrate and one of the film.", "interface_dipole_eV": "How far joining raises the film's levels against the substrate's, from where a common vacuum level puts them.", "standard_errors": "Rough allowances for tied endings, a field in a slab, charge in r²SCAN's bands or a semimetal's gap on the k-mesh. They aren't statistical, and leave out the method's own error."}, "search": ["the learned potential PET-MAD, with D3's dispersion, relaxed 32 placings of 2 pairs of endings, and has a work of separation of 0.21 J/m² for this one", "GaSe ends, before relaxing and in one cell of its face, in Se, Ga at 1.2 Å", "MgGeP₂ ends, before relaxing and in one cell of its face, in MgGeP₂, MgGeP₂ at 2.2 Å"], "other_endings": ["in the same DFT with GaSe ending in another arrangement of the same planes, which ranks 0.00 J/m² behind: valence offset −0.21 eV, conduction offset +0.10 eV, dipole +0.17 eV and work of separation 0.20 J/m², with a bare ionisation energy of 5.41 eV for GaSe and P–Se nearest across (its joined cell's furthest atom, of Ge, moved 0.64 Å)", "another pair of endings ties with the first, in this ranking or in the potential's alone, so its values could have come first"], "bonding": "shortest distance across 3.41 Å (P–Se, the film's atom first); contacts within 1.17 times their covalent radii and 0.7 Å of both atoms' shortest: none", "structure": {"cell_A": [[0.0, 6.512, 0.0], [-13.159, -3.256, 0.0], [0.0, 0.0, 64.0]], "symbols": "Se Ga Ga Se Se Ga Ga Se Se Ga Ga Se Se Ga Ga Se Se Ga Ga Se Se Ga Ga Se Se Ga Ga Se Se Ga Ga Se Se Ga Ga Se Se Ga Ga Se Se Ga Ga Se Se Ga Ga Se Se Ga Ga Se Se Ga Ga Se Se Ga Ga Se Se Ga Ga Se Se Ga Ga Se Se Ga Ga Se Se Ga Ga Se Se Ga Ga Se Se Ga Ga Se Se Ga Ga Se Se Ga Ga Se Se Ga Ga Se Se Ga Ga Se Se Ga Ga Se Se Ga Ga Se Se Ga Ga Se P Mg Ge P P Mg Ge P P Mg Ge P P Mg Ge P P Mg Ge P P Mg Ge P P Mg Ge P P Mg Ge P P Mg Ge P P Mg Ge P P Mg Ge P P Mg Ge P P Mg Ge P P Mg Ge P P Mg Ge P P Mg Ge P P Mg Ge P P Mg Ge P", "substrate_atoms": 112, "positions_from_the_learned_potential_A": [[-9.4, 1.09, 7.55], [-11.28, 0.0, 8.71], [-11.28, -0.0, 11.15], [-9.4, 1.09, 12.31], [-11.28, 0.0, 15.58], [-11.28, 2.17, 16.74], [-11.28, 2.17, 19.17], [-11.28, 0.0, 20.33], [-9.4, 1.09, 23.59], [-11.28, 0.0, 24.75], [-11.28, 0.0, 27.18], [-9.4, 1.09, 28.34], [-11.28, 0.0, 31.61], [-11.28, 2.17, 32.75], [-11.29, 2.19, 35.17], [-11.29, 0.03, 36.34], [-5.64, 1.09, 7.55], [-7.52, 0.0, 8.71], [-7.52, -0.0, 11.15], [-5.64, 1.09, 12.31], [-7.52, 0.0, 15.58], [-7.52, 2.17, 16.74], [-7.52, 2.17, 19.17], [-7.52, 0.0, 20.33], [-5.64, 1.09, 23.59], [-7.52, 0.0, 24.75], [-7.52, 0.0, 27.18], [-5.64, 1.09, 28.34], [-7.52, 0.0, 31.61], [-7.52, 2.17, 32.78], [-7.53, 2.17, 35.24], [-7.52, -0.0, 36.41], [-7.52, 4.34, 7.55], [-9.4, 3.26, 8.71], [-9.4, 3.26, 11.15], [-7.52, 4.34, 12.31], [-9.4, 3.26, 15.58], [-9.4, -1.09, 16.74], [-9.4, -1.09, 19.17], [-9.4, 3.26, 20.33], [-7.52, 4.34, 23.59], [-9.4, 3.26, 24.75], [-9.4, 3.26, 27.18], [-7.52, 4.34, 28.34], [-9.4, 3.26, 31.61], [-9.4, -1.08, 32.77], [-9.39, -1.07, 35.2], [-9.43, 3.27, 36.34], [-1.88, 1.09, 7.55], [-3.76, 0.0, 8.71], [-3.76, -0.0, 11.15], [-1.88, 1.09, 12.31], [-3.76, 0.0, 15.58], [-3.76, 2.17, 16.74], [-3.76, 2.17, 19.17], [-3.76, 0.0, 20.33], [-1.88, 1.09, 23.59], [-3.76, 0.0, 24.75], [-3.76, 0.0, 27.18], [-1.88, 1.09, 28.34], [-3.76, 0.0, 31.61], [-3.76, 2.17, 32.76], [-3.74, 2.15, 35.19], [-3.74, -0.02, 36.36], [-3.76, 4.34, 7.55], [-5.64, 3.26, 8.71], [-5.64, 3.26, 11.15], [-3.76, 4.34, 12.31], [-5.64, 3.26, 15.58], [-5.64, -1.09, 16.74], [-5.64, -1.09, 19.17], [-5.64, 3.26, 20.33], [-3.76, 4.34, 23.59], [-5.64, 3.26, 24.75], [-5.64, 3.26, 27.18], [-3.76, 4.34, 28.34], [-5.64, 3.26, 31.61], [-5.64, -1.09, 32.78], [-5.64, -1.08, 35.24], [-5.61, 3.24, 36.4], [-11.28, -2.17, 7.55], [-0.0, 0.0, 8.71], [-13.16, 3.26, 11.15], [-11.28, -2.17, 12.31], [0.0, 0.0, 15.58], [0.0, 2.17, 16.74], [0.0, 2.17, 19.17], [0.0, 0.0, 20.33], [-11.28, -2.17, 23.59], [0.0, 0.0, 24.75], [0.0, 0.0, 27.18], [-11.28, -2.17, 28.34], [0.0, 0.0, 31.61], [-13.16, -1.09, 32.76], [-13.15, -1.1, 35.2], [-13.15, 3.25, 36.38], [-0.0, 4.34, 7.55], [-1.88, 3.26, 8.71], [-1.88, 3.26, 11.15], [-13.16, 1.09, 12.31], [-1.88, 3.26, 15.58], [-1.88, 5.43, 16.74], [-1.88, 5.43, 19.17], [-1.88, 3.26, 20.33], [-13.16, 1.09, 23.59], [-1.88, 3.26, 24.75], [-1.88, 3.26, 27.18], [-13.16, 1.09, 28.34], [-1.88, 3.26, 31.61], [-1.88, 5.43, 32.77], [-1.86, 5.41, 35.21], [-1.87, 3.22, 36.35], [-11.2, -1.13, 56.45], [-5.63, 2.71, 55.78], [-9.16, -1.36, 55.67], [-8.18, 3.1, 56.09], [-7.98, -0.07, 54.2], [-5.44, -0.3, 54.15], [-8.74, 2.12, 54.06], [-11.08, 2.27, 53.87], [-7.8, 3.06, 52.13], [-8.74, -1.11, 51.98], [-5.46, 2.94, 51.98], [-11.3, -0.88, 51.9], [-11.29, 2.39, 50.08], [-8.75, 2.14, 49.96], [-5.44, -0.31, 49.94], [-7.78, -0.18, 49.83], [-11.07, -1.0, 48.04], [-5.46, 2.96, 47.9], [-8.73, -1.12, 47.92], [-8.0, 3.2, 47.79], [-8.0, -0.05, 46.0], [-5.46, -0.3, 45.88], [-8.73, 2.13, 45.87], [-11.07, 2.26, 45.75], [-7.78, 3.06, 43.94], [-8.75, -1.11, 43.83], [-5.44, 2.94, 43.85], [-11.29, -0.9, 43.7], [-11.29, 2.34, 41.93], [-8.74, 2.16, 41.74], [-5.45, -0.32, 41.76], [-7.79, -0.16, 41.64], [-11.12, -1.24, 39.73], [-5.62, 2.79, 39.9], [-8.85, -1.57, 40.19], [-8.07, 3.04, 39.44], [-4.62, 0.5, 56.45], [-12.21, 1.08, 55.78], [-2.58, 0.27, 55.67], [-1.6, 4.73, 56.09], [-1.4, 1.56, 54.2], [-12.02, -1.93, 54.15], [-2.16, 3.75, 54.06], [-4.5, 3.89, 53.87], [-1.22, 4.69, 52.13], [-2.16, 0.52, 51.98], [-12.04, 1.31, 51.98], [-4.72, 0.75, 51.9], [-4.71, 4.02, 50.08], [-2.17, 3.77, 49.96], [-12.02, -1.94, 49.94], [-1.2, 1.44, 49.83], [-4.49, 0.63, 48.04], [-12.04, 1.33, 47.9], [-2.15, 0.51, 47.92], [-1.42, 4.83, 47.79], [-1.42, 1.58, 46.0], [-12.04, -1.93, 45.88], [-2.15, 3.76, 45.87], [-4.49, 3.89, 45.75], [-1.2, 4.69, 43.94], [-2.16, 0.53, 43.82], [-12.02, 1.29, 43.86], [-4.71, 0.74, 43.71], [-4.7, 4.01, 41.92], [-2.16, 3.82, 41.72], [-12.02, -1.98, 41.76], [-1.2, 1.5, 41.64], [-4.55, 0.44, 39.74], [-12.26, 1.07, 39.98], [-2.29, 0.1, 40.19], [-1.53, 4.72, 39.4]], "relaxed_positions_A": [[-9.4, 1.09, 7.55], [-11.28, 0.0, 8.71], [-11.28, -0.0, 11.15], [-9.4, 1.09, 12.31], [-11.28, 0.0, 15.58], [-11.28, 2.17, 16.74], [-11.28, 2.17, 19.17], [-11.28, 0.0, 20.33], [-9.4, 1.09, 23.59], [-11.28, 0.0, 24.75], [-11.28, 0.0, 27.18], [-9.4, 1.09, 28.34], [-11.28, 0.0, 31.61], [-11.29, 2.17, 32.75], [-11.29, 2.19, 35.16], [-11.29, 0.03, 36.33], [-5.64, 1.09, 7.55], [-7.52, 0.0, 8.71], [-7.52, -0.0, 11.15], [-5.64, 1.09, 12.31], [-7.52, 0.0, 15.58], [-7.52, 2.17, 16.74], [-7.52, 2.17, 19.17], [-7.52, 0.0, 20.33], [-5.64, 1.09, 23.59], [-7.52, 0.0, 24.75], [-7.52, 0.0, 27.18], [-5.64, 1.09, 28.34], [-7.52, 0.0, 31.61], [-7.52, 2.17, 32.78], [-7.53, 2.17, 35.22], [-7.52, -0.0, 36.39], [-7.52, 4.34, 7.55], [-9.4, 3.26, 8.71], [-9.4, 3.26, 11.15], [-7.52, 4.34, 12.31], [-9.4, 3.26, 15.58], [-9.4, -1.09, 16.74], [-9.4, -1.09, 19.17], [-9.4, 3.26, 20.33], [-7.52, 4.34, 23.59], [-9.4, 3.26, 24.75], [-9.4, 3.26, 27.18], [-7.52, 4.34, 28.34], [-9.4, 3.26, 31.61], [-9.4, -1.08, 32.76], [-9.4, -1.07, 35.19], [-9.43, 3.27, 36.32], [-1.88, 1.09, 7.55], [-3.76, 0.0, 8.71], [-3.76, -0.0, 11.15], [-1.88, 1.09, 12.31], [-3.76, 0.0, 15.58], [-3.76, 2.17, 16.74], [-3.76, 2.17, 19.17], [-3.76, 0.0, 20.33], [-1.88, 1.09, 23.59], [-3.76, 0.0, 24.75], [-3.76, 0.0, 27.18], [-1.88, 1.09, 28.34], [-3.76, 0.0, 31.61], [-3.76, 2.17, 32.75], [-3.75, 2.15, 35.18], [-3.74, -0.01, 36.34], [-3.76, 4.34, 7.55], [-5.64, 3.26, 8.71], [-5.64, 3.26, 11.15], [-3.76, 4.34, 12.31], [-5.64, 3.26, 15.58], [-5.64, -1.09, 16.74], [-5.64, -1.09, 19.17], [-5.64, 3.26, 20.33], [-3.76, 4.34, 23.59], [-5.64, 3.26, 24.75], [-5.64, 3.26, 27.18], [-3.76, 4.34, 28.34], [-5.64, 3.26, 31.61], [-5.64, -1.09, 32.78], [-5.64, -1.08, 35.22], [-5.62, 3.24, 36.38], [-11.28, -2.17, 7.55], [-0.0, 0.0, 8.71], [-13.16, 3.26, 11.15], [-11.28, -2.17, 12.31], [0.0, 0.0, 15.58], [0.0, 2.17, 16.74], [0.0, 2.17, 19.17], [0.0, 0.0, 20.33], [-11.28, -2.17, 23.59], [0.0, 0.0, 24.75], [0.0, 0.0, 27.18], [-11.28, -2.17, 28.34], [0.0, 0.0, 31.61], [-13.15, -1.09, 32.76], [-13.15, -1.1, 35.18], [-13.15, 3.26, 36.36], [-0.0, 4.34, 7.55], [-1.88, 3.26, 8.71], [-1.88, 3.26, 11.15], [-13.16, 1.09, 12.31], [-1.88, 3.26, 15.58], [-1.88, 5.43, 16.74], [-1.88, 5.43, 19.17], [-1.88, 3.26, 20.33], [-13.16, 1.09, 23.59], [-1.88, 3.26, 24.75], [-1.88, 3.26, 27.18], [-13.16, 1.09, 28.34], [-1.88, 3.26, 31.61], [-1.88, 5.43, 32.77], [-1.86, 5.42, 35.2], [-1.87, 3.23, 36.32], [-11.21, -1.12, 56.47], [-5.64, 2.71, 55.8], [-9.17, -1.36, 55.68], [-8.19, 3.11, 56.11], [-7.99, -0.06, 54.21], [-5.45, -0.3, 54.16], [-8.75, 2.12, 54.08], [-11.09, 2.27, 53.89], [-7.81, 3.06, 52.15], [-8.75, -1.11, 51.99], [-5.47, 2.94, 52.0], [-11.31, -0.88, 51.92], [-11.3, 2.39, 50.09], [-8.76, 2.14, 49.98], [-5.45, -0.31, 49.96], [-7.79, -0.18, 49.84], [-11.08, -0.99, 48.05], [-5.47, 2.96, 47.92], [-8.74, -1.12, 47.94], [-8.01, 3.2, 47.81], [-8.01, -0.05, 46.01], [-5.47, -0.3, 45.9], [-8.74, 2.14, 45.88], [-11.08, 2.26, 45.77], [-7.79, 3.06, 43.96], [-8.75, -1.1, 43.84], [-5.45, 2.93, 43.87], [-11.3, -0.9, 43.72], [-11.3, 2.34, 41.95], [-8.76, 2.19, 41.75], [-5.45, -0.32, 41.79], [-7.79, -0.14, 41.64], [-11.11, -1.25, 39.76], [-5.6, 2.77, 39.94], [-8.84, -1.58, 40.2], [-8.07, 3.04, 39.44], [-4.63, 0.5, 56.47], [-12.22, 1.08, 55.8], [-2.59, 0.27, 55.68], [-1.61, 4.73, 56.11], [-1.41, 1.56, 54.21], [-12.03, -1.92, 54.16], [-2.17, 3.75, 54.08], [-4.51, 3.9, 53.89], [-1.23, 4.69, 52.15], [-2.17, 0.52, 51.99], [-12.05, 1.31, 52.0], [-4.73, 0.75, 51.92], [-4.72, 4.02, 50.09], [-2.18, 3.77, 49.98], [-12.03, -1.93, 49.96], [-1.21, 1.45, 49.84], [-4.5, 0.63, 48.05], [-12.05, 1.33, 47.92], [-2.16, 0.51, 47.94], [-1.43, 4.83, 47.81], [-1.43, 1.58, 46.01], [-12.05, -1.93, 45.9], [-2.16, 3.76, 45.88], [-4.5, 3.89, 45.77], [-1.21, 4.7, 43.96], [-2.17, 0.54, 43.83], [-12.03, 1.29, 43.88], [-4.72, 0.74, 43.73], [-4.71, 4.0, 41.95], [-2.18, 3.84, 41.74], [-12.02, -1.98, 41.78], [-1.21, 1.5, 41.63], [-4.56, 0.41, 39.77], [-12.24, 1.07, 39.99], [-2.29, 0.08, 40.21], [-1.53, 4.7, 39.41]], "largest_force_eV_per_A": 0.024}, "run_times": ["structure search with the learned potential PET-MAD and D3 (184 atoms): 302 s on 16 vCPUs (AMD EPYC).", "r²SCAN+rVV10 potentials and edges of a bulk crystal in our DFT code, 2 runs (8 atoms): 5 s each on 16 vCPUs (AMD EPYC).", "HSE06 band edges of a bulk crystal in our DFT code, 2 runs (8 atoms): 9 to 10 s each on 16 vCPUs (AMD EPYC).", "r²SCAN+rVV10 relaxation of a slab in our DFT code, 5 runs (72 to 184 atoms): 142 to 1,248 s each on 16 vCPUs (AMD EPYC, Intel Xeon).", "r²SCAN+rVV10 single point of a slab in our DFT code, 5 runs (72 to 184 atoms): 62 to 767 s each on 16 vCPUs (AMD EPYC, Intel Xeon)."]}